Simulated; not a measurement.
{"material": "P4/nmm BiOCl(001) on P2₁/c Ba₂Bi₂O₅(100)", "family": "junctions of semiconductors and insulators", "design": {"substrate": "Ba2Bi2O5", "film": "BiOCl", "fit": 1}, "method": "One abrupt interface between two stoichiometric slabs in vacuum, at 0 K, with the film strained to the substrate. Indices are on the axes of each space group's standard setting. Each crystal was relaxed beforehand in r²SCAN+rVV10 in VASP. The learned potential PET-MAD ranked its faces and endings, and with D3 chose the arrangement, and but for magnetic metals and some other magnets set the film's thinning and inner displacements and each slab's far face, which DFT holds as they are. r²SCAN+rVV10 in our DFT code (PAW, 480 eV, dipole correction) relaxed up to 6 Å on each side of the interface, and the same atoms of each slab alone, for up to three pairs of endings. The values are those of the pair with the highest work of separation less the cost of its two cuts, which is the potential's less what the bare slabs gain in DFT. Band edges are those of the unstrained bulk crystals in HSE06, plus any spin–orbit shift, lined up by the atoms' potentials in each slab's middle, and followed to the interface along any field there. The spin–orbit shifts of Ba₂Bi₂O₅ and BiOCl are HSE06's own, on that build. They're how far the whole zone's edges move, against the mean potential, when the coupling is turned on.", "check_against_measurements": {"summary": "The valence offsets were compared with published measurements on 103 pairs, whatever face was measured, and the conduction offsets on 40, many of them derived from measured gaps. They were 0.91 and 0.93 eV off (root mean square). Half of the valence offsets were within 0.38 eV, but 19 missed by over 1 eV, and the worst by 3.9 eV. Sorted afterwards, those with a face that is said to be made neutral by a partly filled plane, or with a warning of a field, did no better than predicting no change, and those with a gap of over 6 eV were about 1.2 eV off. The work and the dipole are unchecked. About a fifth of the library was added after this comparison: most of its magnets, ordered alloys and semimetals, every crystal of over 24 atoms, and those with Pr, Nd or a noble gas.", "properties": {"valence offset": {"bar": "missed, with a mean error in a change of 0.92 eV, against a bar of 0.35 and 1.76 for predicting no change", "least_change_taken_as_resolved": "0.95 eV"}, "conduction offset": {"bar": "missed, with a mean error in a change of 0.70 eV, against a bar of 0.35 and 1.42 for predicting no change", "least_change_taken_as_resolved": "0.95 eV"}}}, "warnings": ["Nothing tests how far the two crystals would react in time, or whether this interface could be grown. Other faces, endings or oxygen contents can give very different values."], "caution": "Some of these results are doubtful; see the notes after them.", "substrate": {"formula": "Ba2Bi2O5", "space_group": "P2_1/c", "lattice_lengths_A": [7.339, 7.543, 6.07], "face": "(100)", "cells_in_the_ending": 1, "outer_planes_before_relaxing": "O, Bi₂ at 0.9 Å, O₄ at 2.2 Å, Ba₂ at 2.6 Å (the cut goes through a plane of O₂, and leaves it partly filled, with O)", "on_the_relaxed_bare_face": "each element's outermost atom lies at a depth of 0.0 Å for O, 0.4 Å for Bi and 2.2 Å for Ba", "hse06_gap_eV": 2.7, "r2scan_rvv10_gap_without_spin_orbit_coupling_eV": 2.18, "spin_orbit_coupling_included": true, "bare_ionisation_energy_eV": 5.42, "bare_electron_affinity_eV": 2.72}, "film": {"formula": "BiOCl", "space_group": "P4/nmm", "lattice_lengths_A": [3.893, 3.893, 7.352], "face": "(001)", "cells_in_the_ending": 1, "outer_planes_before_relaxing": "Cl, Bi at 1.3 Å, O₂ at 2.6 Å", "on_the_relaxed_bare_face": "each element's outermost atom lies at a depth of 0.0 Å for Cl, 1.4 Å for Bi and 2.6 Å for O", "note": "The lattice lengths are the unstrained crystal's, and the bare levels the strained film's.", "hse06_gap_eV": 3.24, "r2scan_rvv10_gap_without_spin_orbit_coupling_eV": 3.0, "spin_orbit_coupling_included": true, "bare_ionisation_energy_eV": 8.25, "bare_electron_affinity_eV": 5.0}, "fit": "6 cells of BiOCl(001) on 2 of Ba₂Bi₂O₅(100), with [100] along [010], in 91.6 Å² and 216 atoms; the film is strained by +4.0% and −3.1% in the plane and −0.2% along its normal", "values": {"valence_offset_eV": -0.93, "conduction_offset_eV": -0.39, "work_of_separation_J_per_m2": 0.34, "shortest_distance_across_A": 2.08, "interface_dipole_eV": 1.89, "alignment": "staggered (type II), with the lower conduction edge in BiOCl and the higher valence edge in Ba₂Bi₂O₅"}, "standard_errors": {}, "definitions": {"valence_offset_eV": "The film's valence edge less the substrate's.", "conduction_offset_eV": "The film's conduction edge less the substrate's.", "work_of_separation_J_per_m2": "The energy to part the interface into two relaxed slabs, with the film still strained.", "shortest_distance_across_A": "The shortest distance between an atom of the substrate and one of the film.", "interface_dipole_eV": "How far joining raises the film's levels against the substrate's, from where a common vacuum level puts them."}, "search": ["the learned potential PET-MAD, with D3's dispersion, relaxed 32 placings, and has a work of separation of 0.36 J/m² for this one", "Ba₂Bi₂O₅ ends, before relaxing and in one cell of its face, in O, Bi₂ at 0.9 Å, O₄ at 2.2 Å, Ba₂ at 2.6 Å (the cut goes through a plane of O₂, and leaves it partly filled, with O)", "BiOCl ends, before relaxing and in one cell of its face, in Cl, Bi at 1.3 Å, O₂ at 2.6 Å"], "other_endings": [], "bonding": "shortest distance across 2.08 Å (Bi–O, the film's atom first); contacts within 1.17 times their covalent radii and 0.7 Å of both atoms' shortest: Bi–O 1.1 per nm² at 2.08 Å", "structure": {"cell_A": [[0.0, 7.543, 0.0], [-12.14, 0.0, 0.0], [0.0, 0.0, 57.6]], "symbols": "O Bi Bi O O O O Ba Ba Ba Ba O O O O Bi Bi O O Bi Bi O O O O Ba Ba Ba Ba O O O O Bi Bi O O Bi Bi O O O O Ba Ba Ba Ba O O O O Bi Bi O O Bi Bi O O O O Ba Ba Ba Ba O O O O Bi Bi O O Bi Bi O O O O Ba Ba Ba Ba O O O O Bi Bi O O Bi Bi O O O O Ba Ba Ba Ba O O O O Bi Bi O Cl Bi O O Bi Cl Cl Bi O O Bi Cl Cl Bi O O Bi Cl Cl Bi O O Bi Cl Cl Bi O O Bi Cl Cl Bi O O Bi Cl Cl Bi O O Bi Cl Cl Bi O O Bi Cl Cl Bi O O Bi Cl Cl Bi O O Bi Cl Cl Bi O O Bi Cl Cl Bi O O Bi Cl Cl Bi O O Bi Cl Cl Bi O O Bi Cl Cl Bi O O Bi Cl Cl Bi O O Bi Cl Cl Bi O O Bi Cl Cl Bi O O Bi Cl", "substrate_atoms": 108, "positions_from_the_learned_potential_A": [[-4.27, 7.07, 7.25], [-5.09, 4.94, 7.81], [-2.24, 6.72, 7.66], [-2.18, 0.67, 9.08], [-5.21, 3.2, 9.09], [-3.24, 5.27, 8.92], [-0.32, 5.82, 9.17], [-4.97, 0.7, 9.45], [-1.82, 3.17, 9.58], [-1.82, 6.97, 11.4], [-4.87, 4.37, 11.43], [-3.36, 2.03, 11.85], [-0.34, 1.79, 11.81], [-4.65, 6.91, 11.8], [-1.67, 4.45, 11.86], [-1.52, 2.85, 13.16], [-4.56, 0.92, 13.16], [-2.7, 0.0, 14.08], [-5.74, 3.77, 14.08], [-3.88, 4.69, 15.0], [-0.85, 6.62, 15.0], [-0.73, 0.66, 16.32], [-3.77, 3.11, 16.32], [-2.05, 5.54, 16.34], [-5.09, 5.77, 16.34], [-3.57, 0.58, 16.72], [-0.54, 3.19, 16.72], [-0.48, 6.96, 18.65], [-3.51, 4.35, 18.65], [-2.0, 2.0, 19.04], [-5.04, 1.77, 19.04], [-3.32, 6.88, 19.06], [-0.29, 4.44, 19.06], [-0.17, 2.85, 20.38], [-3.2, 0.92, 20.38], [-1.35, 0.0, 21.29], [-4.39, 3.77, 21.29], [-2.53, 4.69, 22.21], [-5.57, 6.62, 22.21], [-5.47, 0.66, 23.56], [-2.48, 3.13, 23.56], [-0.68, 5.54, 23.54], [-3.74, 5.8, 23.52], [-2.23, 0.6, 23.93], [-5.28, 3.2, 23.96], [-5.37, 6.93, 25.87], [-2.16, 4.53, 25.84], [-0.65, 2.07, 26.16], [-3.89, 1.41, 26.53], [-1.82, 6.99, 26.19], [-4.96, 4.39, 26.27], [-4.76, 2.98, 27.79], [-2.0, 1.12, 27.55], [-2.68, 3.29, 27.95], [-10.34, 7.07, 7.25], [-11.16, 4.94, 7.81], [-8.31, 6.72, 7.66], [-8.25, 0.67, 9.08], [-11.28, 3.2, 9.09], [-9.31, 5.27, 8.92], [-6.39, 5.82, 9.17], [-11.04, 0.7, 9.45], [-7.89, 3.17, 9.58], [-7.89, 6.97, 11.4], [-10.94, 4.37, 11.43], [-9.43, 2.03, 11.85], [-6.41, 1.79, 11.81], [-10.72, 6.91, 11.8], [-7.74, 4.45, 11.86], [-7.59, 2.85, 13.16], [-10.63, 0.92, 13.16], [-8.77, 0.0, 14.08], [-11.81, 3.77, 14.08], [-9.95, 4.69, 15.0], [-6.92, 6.62, 15.0], [-6.8, 0.66, 16.32], [-9.84, 3.11, 16.32], [-8.12, 5.54, 16.34], [-11.16, 5.77, 16.34], [-9.64, 0.58, 16.72], [-6.61, 3.19, 16.72], [-6.55, 6.96, 18.65], [-9.58, 4.35, 18.65], [-8.07, 2.0, 19.04], [-11.11, 1.77, 19.04], [-9.39, 6.88, 19.06], [-6.36, 4.44, 19.06], [-6.24, 2.85, 20.38], [-9.27, 0.92, 20.38], [-7.42, 0.0, 21.29], [-10.46, 3.77, 21.29], [-8.6, 4.69, 22.21], [-11.64, 6.62, 22.21], [-11.48, 0.67, 23.53], [-8.49, 3.16, 23.62], [-6.76, 5.54, 23.54], [-9.81, 5.83, 23.48], [-8.31, 0.57, 23.93], [-11.32, 3.21, 23.95], [-11.31, 6.98, 25.83], [-8.19, 4.3, 26.12], [-6.84, 1.9, 26.48], [-9.92, 1.69, 26.44], [-8.12, 6.86, 26.25], [-10.91, 4.49, 26.22], [-11.22, 3.0, 27.6], [-8.27, 0.91, 27.62], [-9.09, 3.3, 28.55], [-9.08, 3.5, 50.35], [-7.07, 1.61, 48.98], [-9.09, 1.61, 47.76], [-7.06, 3.49, 47.69], [-9.09, 3.5, 46.48], [-7.06, 1.61, 45.15], [-9.08, 3.49, 42.98], [-7.06, 1.61, 41.65], [-9.08, 1.6, 40.43], [-7.06, 3.49, 40.37], [-9.08, 3.49, 39.14], [-7.06, 1.61, 37.82], [-9.08, 3.49, 35.65], [-7.16, 1.66, 34.24], [-9.09, 1.53, 33.07], [-6.96, 3.52, 33.01], [-9.02, 3.58, 30.61], [-6.93, 1.68, 30.39], [-5.03, 3.5, 50.35], [-3.02, 1.61, 48.98], [-5.04, 1.61, 47.76], [-3.02, 3.49, 47.69], [-5.04, 3.5, 46.48], [-3.01, 1.61, 45.15], [-5.04, 3.49, 42.98], [-3.01, 1.61, 41.65], [-5.04, 1.6, 40.43], [-3.01, 3.49, 40.37], [-5.04, 3.49, 39.14], [-3.01, 1.61, 37.82], [-5.04, 3.49, 35.65], [-3.02, 1.61, 34.46], [-5.0, 1.6, 33.14], [-3.0, 3.5, 33.13], [-4.99, 3.51, 31.97], [-3.13, 1.55, 30.52], [-0.99, 3.5, 50.35], [-11.12, 1.61, 48.98], [-0.99, 1.61, 47.76], [-11.11, 3.49, 47.69], [-1.0, 3.5, 46.48], [-11.11, 1.61, 45.15], [-0.99, 3.49, 42.98], [-11.11, 1.61, 41.65], [-0.99, 1.6, 40.43], [-11.11, 3.49, 40.37], [-0.99, 3.49, 39.14], [-11.11, 1.61, 37.82], [-0.99, 3.49, 35.65], [-11.02, 1.65, 34.22], [-1.04, 1.59, 33.1], [-11.23, 3.5, 32.99], [-1.04, 3.5, 31.93], [-11.1, 1.53, 30.37], [-9.08, 7.27, 50.35], [-7.07, 5.38, 48.98], [-9.09, 5.38, 47.76], [-7.06, 7.27, 47.69], [-9.09, 7.27, 46.48], [-7.06, 5.38, 45.15], [-9.08, 7.26, 42.98], [-7.06, 5.38, 41.65], [-9.08, 5.38, 40.43], [-7.06, 7.26, 40.37], [-9.08, 7.26, 39.14], [-7.06, 5.38, 37.82], [-9.08, 7.26, 35.65], [-7.17, 5.35, 34.27], [-9.09, 5.46, 33.07], [-7.04, 7.25, 32.96], [-9.08, 7.27, 31.88], [-7.08, 5.39, 29.96], [-5.03, 7.27, 50.35], [-3.02, 5.38, 48.98], [-5.04, 5.38, 47.76], [-3.02, 7.27, 47.69], [-5.04, 7.27, 46.48], [-3.01, 5.38, 45.15], [-5.04, 7.26, 42.98], [-3.01, 5.38, 41.65], [-5.04, 5.38, 40.43], [-3.01, 7.26, 40.37], [-5.04, 7.26, 39.14], [-3.01, 5.38, 37.82], [-5.04, 7.26, 35.65], [-3.02, 5.39, 34.48], [-4.99, 5.4, 33.16], [-3.01, 7.26, 33.11], [-4.95, 7.25, 31.92], [-3.06, 5.48, 30.37], [-0.99, 7.27, 50.35], [-11.12, 5.38, 48.98], [-0.99, 5.38, 47.76], [-11.11, 7.27, 47.69], [-1.0, 7.27, 46.48], [-11.11, 5.38, 45.15], [-0.99, 7.26, 42.98], [-11.11, 5.38, 41.65], [-0.99, 5.38, 40.43], [-11.11, 7.26, 40.37], [-0.99, 7.26, 39.14], [-11.11, 5.38, 37.82], [-0.99, 7.26, 35.65], [-11.02, 5.34, 34.24], [-1.03, 5.4, 33.11], [-11.14, 7.25, 32.95], [-1.08, 7.25, 31.9], [-11.07, 5.36, 30.08]], "relaxed_positions_A": [[-4.27, 7.07, 7.25], [-5.09, 4.94, 7.81], [-2.24, 6.72, 7.66], [-2.18, 0.67, 9.08], [-5.21, 3.2, 9.09], [-3.24, 5.27, 8.92], [-0.32, 5.82, 9.17], [-4.97, 0.7, 9.45], [-1.82, 3.17, 9.58], [-1.82, 6.97, 11.4], [-4.87, 4.37, 11.43], [-3.36, 2.03, 11.85], [-0.34, 1.79, 11.81], [-4.65, 6.91, 11.8], [-1.67, 4.45, 11.86], [-1.52, 2.85, 13.16], [-4.56, 0.92, 13.16], [-2.7, 0.0, 14.08], [-5.74, 3.77, 14.08], [-3.88, 4.69, 15.0], [-0.85, 6.62, 15.0], [-0.73, 0.66, 16.32], [-3.77, 3.11, 16.32], [-2.05, 5.54, 16.34], [-5.09, 5.77, 16.34], [-3.57, 0.58, 16.72], [-0.54, 3.19, 16.72], [-0.48, 6.96, 18.65], [-3.51, 4.35, 18.65], [-2.0, 2.0, 19.04], [-5.04, 1.77, 19.04], [-3.32, 6.88, 19.06], [-0.29, 4.44, 19.06], [-0.17, 2.85, 20.38], [-3.2, 0.92, 20.38], [-1.35, 0.0, 21.29], [-4.39, 3.77, 21.29], [-2.53, 4.69, 22.21], [-5.57, 6.62, 22.21], [-5.46, 0.66, 23.55], [-2.47, 3.13, 23.55], [-0.69, 5.54, 23.54], [-3.74, 5.8, 23.52], [-2.24, 0.6, 23.91], [-5.28, 3.2, 23.96], [-5.35, 6.92, 25.86], [-2.14, 4.54, 25.82], [-0.63, 2.08, 26.14], [-3.89, 1.41, 26.53], [-1.8, 7.0, 26.16], [-4.93, 4.39, 26.26], [-4.73, 2.98, 27.78], [-1.98, 1.13, 27.53], [-2.65, 3.27, 27.93], [-10.34, 7.07, 7.25], [-11.16, 4.94, 7.81], [-8.31, 6.72, 7.66], [-8.25, 0.67, 9.08], [-11.28, 3.2, 9.09], [-9.31, 5.27, 8.92], [-6.39, 5.82, 9.17], [-11.04, 0.7, 9.45], [-7.89, 3.17, 9.58], [-7.89, 6.97, 11.4], [-10.94, 4.37, 11.43], [-9.43, 2.03, 11.85], [-6.41, 1.79, 11.81], [-10.72, 6.91, 11.8], [-7.74, 4.45, 11.86], [-7.59, 2.85, 13.16], [-10.63, 0.92, 13.16], [-8.77, 0.0, 14.08], [-11.81, 3.77, 14.08], [-9.95, 4.69, 15.0], [-6.92, 6.62, 15.0], [-6.8, 0.66, 16.32], [-9.84, 3.11, 16.32], [-8.12, 5.54, 16.34], [-11.16, 5.77, 16.34], [-9.64, 0.58, 16.72], [-6.61, 3.19, 16.72], [-6.55, 6.96, 18.65], [-9.58, 4.35, 18.65], [-8.07, 2.0, 19.04], [-11.11, 1.77, 19.04], [-9.39, 6.88, 19.06], [-6.36, 4.44, 19.06], [-6.24, 2.85, 20.38], [-9.27, 0.92, 20.38], [-7.42, 0.0, 21.29], [-10.46, 3.77, 21.29], [-8.6, 4.69, 22.21], [-11.64, 6.62, 22.21], [-11.48, 0.67, 23.51], [-8.49, 3.16, 23.61], [-6.76, 5.55, 23.55], [-9.81, 5.82, 23.49], [-8.31, 0.58, 23.91], [-11.32, 3.21, 23.94], [-11.29, 6.99, 25.81], [-8.2, 4.32, 26.07], [-6.83, 1.93, 26.45], [-9.91, 1.72, 26.42], [-8.11, 6.88, 26.24], [-10.91, 4.5, 26.21], [-11.21, 3.02, 27.59], [-8.26, 0.95, 27.6], [-9.08, 3.32, 28.54], [-9.09, 3.49, 50.35], [-7.08, 1.6, 48.98], [-9.09, 1.61, 47.76], [-7.07, 3.49, 47.7], [-9.1, 3.49, 46.48], [-7.07, 1.6, 45.15], [-9.09, 3.49, 42.98], [-7.07, 1.6, 41.66], [-9.09, 1.6, 40.43], [-7.07, 3.49, 40.37], [-9.09, 3.49, 39.15], [-7.07, 1.6, 37.82], [-9.09, 3.49, 35.65], [-7.16, 1.65, 34.24], [-9.09, 1.52, 33.07], [-6.96, 3.51, 33.02], [-9.02, 3.56, 30.61], [-6.93, 1.67, 30.41], [-5.04, 3.49, 50.35], [-3.03, 1.6, 48.98], [-5.05, 1.61, 47.76], [-3.02, 3.49, 47.7], [-5.05, 3.49, 46.48], [-3.02, 1.6, 45.15], [-5.04, 3.49, 42.98], [-3.02, 1.6, 41.66], [-5.04, 1.6, 40.43], [-3.02, 3.49, 40.37], [-5.04, 3.49, 39.15], [-3.02, 1.6, 37.82], [-5.04, 3.49, 35.65], [-3.02, 1.6, 34.46], [-5.0, 1.59, 33.14], [-3.01, 3.5, 33.13], [-5.0, 3.5, 31.97], [-3.14, 1.55, 30.51], [-1.0, 3.49, 50.35], [-11.13, 1.6, 48.98], [-1.0, 1.61, 47.76], [-11.12, 3.49, 47.7], [-1.01, 3.49, 46.48], [-11.11, 1.6, 45.15], [-1.0, 3.49, 42.98], [-11.11, 1.6, 41.66], [-1.0, 1.6, 40.43], [-11.11, 3.49, 40.37], [-1.0, 3.49, 39.15], [-11.11, 1.6, 37.82], [-1.0, 3.49, 35.65], [-11.03, 1.65, 34.22], [-1.04, 1.58, 33.1], [-11.25, 3.5, 32.99], [-1.05, 3.5, 31.93], [-11.1, 1.52, 30.36], [-9.09, 7.27, 50.35], [-7.08, 5.38, 48.98], [-9.09, 5.38, 47.76], [-7.07, 7.26, 47.7], [-9.1, 7.26, 46.48], [-7.07, 5.38, 45.15], [-9.09, 7.26, 42.98], [-7.07, 5.38, 41.66], [-9.09, 5.37, 40.43], [-7.07, 7.26, 40.37], [-9.09, 7.26, 39.15], [-7.07, 5.38, 37.82], [-9.09, 7.26, 35.65], [-7.17, 5.34, 34.27], [-9.09, 5.45, 33.07], [-7.04, 7.25, 32.97], [-9.08, 7.26, 31.89], [-7.05, 5.38, 30.05], [-5.04, 7.27, 50.35], [-3.03, 5.38, 48.98], [-5.05, 5.38, 47.76], [-3.02, 7.26, 47.7], [-5.05, 7.26, 46.48], [-3.02, 5.38, 45.15], [-5.04, 7.26, 42.98], [-3.02, 5.38, 41.66], [-5.04, 5.37, 40.43], [-3.02, 7.26, 40.37], [-5.04, 7.26, 39.15], [-3.02, 5.38, 37.82], [-5.04, 7.26, 35.65], [-3.02, 5.38, 34.47], [-5.0, 5.4, 33.16], [-3.02, 7.26, 33.11], [-4.97, 7.25, 31.93], [-3.09, 5.47, 30.35], [-1.0, 7.27, 50.35], [-11.13, 5.38, 48.98], [-1.0, 5.38, 47.76], [-11.12, 7.26, 47.7], [-1.01, 7.26, 46.48], [-11.11, 5.38, 45.15], [-1.0, 7.26, 42.98], [-11.11, 5.38, 41.66], [-1.0, 5.37, 40.43], [-11.11, 7.26, 40.37], [-1.0, 7.26, 39.15], [-11.11, 5.38, 37.82], [-1.0, 7.26, 35.65], [-11.02, 5.34, 34.24], [-1.04, 5.4, 33.11], [-11.15, 7.24, 32.94], [-1.08, 7.25, 31.91], [-11.09, 5.35, 30.11]], "largest_force_eV_per_A": 0.07}, "notes_on_the_results": {"warnings": ["Ba₂Bi₂O₅'s bare levels, and so the dipole, are those of its partly filled plane, and may be far from a real surface's. So may the line-up, where the crystals hardly bond.", "The joined cell has rearranged, moving an atom of Bi in BiOCl by 1.2 Å, and another search could end elsewhere.", "The crystals have begun to react or mix, and the values include that. These atoms have lost at least half of their shortest bonds to their own crystal, and are bonded to the other: 1 Bi of BiOCl (from O to O).", "The comparison with measurements had no search of the whole zone, and took every spin–orbit shift from r²SCAN, so it doesn't test how the edges of Ba₂Bi₂O₅ and BiOCl are found here."]}, "run_times": ["structure search with the learned potential PET-MAD and D3 (216 atoms): 501 s on 16 vCPUs (AMD EPYC).", "r²SCAN+rVV10 potentials and edges of a bulk crystal in our DFT code, 2 runs (6 to 18 atoms): 4 to 12 s each on 16 vCPUs (AMD EPYC, Intel Xeon).", "HSE06 band edges of a bulk crystal in our DFT code (18 atoms): 12 s on 60 vCPUs (AMD EPYC).", "HSE06 band edges of a bulk crystal in our DFT code (6 atoms): 6 s on 16 vCPUs (AMD EPYC).", "r²SCAN+rVV10 relaxation of a slab in our DFT code, 3 runs (108 to 216 atoms): 70 to 1,342 s each on 16 vCPUs (Intel Xeon).", "r²SCAN+rVV10 single point of a slab in our DFT code, 3 runs (108 to 216 atoms): 80 to 441 s each on 16 vCPUs (Intel Xeon).", "HSE06 band edges of Ba₂Bi₂O₅, at listed points and over the zone, in our DFT code (18 atoms): 14 s on 16 vCPUs (Intel Xeon).", "HSE06 band edges of Ba₂Bi₂O₅ over the zone, without and with spin–orbit coupling, each started from r²SCAN, in our DFT code (18 atoms): 200 s on 16 vCPUs (Intel Xeon).", "HSE06 band edges of BiOCl, at listed points and over the zone, in our DFT code (6 atoms): 12 s on 16 vCPUs (AMD EPYC).", "HSE06 band edges of BiOCl over the zone, without and with spin–orbit coupling, each started from r²SCAN, in our DFT code (6 atoms): 32 s on 16 vCPUs (Intel Xeon)."]}